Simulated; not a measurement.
{"series": "Wet etching by ClO⁻, as an oxidant, with 3 further water molecules: Si–H, with H or SiH₃ on the centre", "what_changes": "the number of SiH₃ groups on the centre", "about": "These values are gathered from the members' own records, and the series may have further members that aren't given here. A pair of members is compared in the methods that have both. The methods disagree on it if two put it in opposite orders, each by more than any stated margin, and it's otherwise too close to tell if one is within that margin. Signs are counted likewise. A percentage is null where the mean size is within the margin. Agreement between methods doesn't show that they're right.", "quantities": [{"quantity": "the free-energy barrier at 25 °C, in kJ/mol, as the largest rise from the separate reactants, their complex or an intermediate", "methods_and_checks": ["Each cluster is a free molecule, whose name gives the bond that breaks after a dash, or as atoms 1 and 2 of its SMILES, and one step's rate isn't a film's etch rate. The functionals' values are def2-TZVPD single points by PySCF 2.15.1, in SMD water unless another continuum is named, on B3LYP-D4's structures, which a learned potential proposed, and with B3LYP-D4's vibrations. Any CCSD(T) is Psi4 1.11's DLPNO, with MP2's correction to the basis limit and ωB97M-V's solvation. The separate reactants are the cluster alone, and the etchant with its waters, each at 1 mol/L but for water, which is pure. Every method's barrier is along the path whose top is the lowest found by ωB97M-V, though it may start from a minimum beside that path, and every method's highest free energy is on that same path, which needn't be the lowest by the other methods. These calculations missed their check against measurements. ωB97M-V's barriers are 13 kJ/mol (17%) off on average for molecules in water, and order 49 of 53 clearly different pairs rightly, but its differences are about as far off as the measured ones are large. Against films' etch rates it's 27 kJ/mol (30%) off for Si, Ge and their compounds, and 44 (54%) too low for metals' oxides. It orders only 24 of 35 clear pairs of films rightly, and wrongly makes nitride faster than silica in dilute HF, and Ge slower than Si in H₂O₂.", "The products' complex is the lowest oxidised form that was found, which may lie further steps beyond the last saddle.", "The search sought only the transfer of the oxidant's O, and not of its Cl, which may be much faster."], "members": [{"member": "SiH₃–H", "note": "Oxidation in several steps.", "ωB97M-V": 93.8, "PBE0-D3(BJ)": 75.2, "LC-ωPBE-D3(BJ)": 119.0, "CCSD(T)": 89.4, "ωB97M-V in C-PCM": 90.4}, {"member": "SiH(SiH₃)₂–H", "note": "Oxidation in several steps.", "ωB97M-V": 99.3, "PBE0-D3(BJ)": 79.1, "r²SCAN-D4": 51.4, "LC-ωPBE-D3(BJ)": 126.2, "CCSD(T)": 92.9, "ωB97M-V in C-PCM": 93.4}, {"member": "Si(SiH₃)₃–H", "note": "Oxidation in several steps.", "ωB97M-V": 98.1, "PBE0-D3(BJ)": 78.4, "LC-ωPBE-D3(BJ)": 124.6, "CCSD(T)": 92.5, "ωB97M-V in C-PCM": 96.7}]}, {"quantity": "the path's highest free energy above the separate reactants at 25 °C, in kJ/mol", "methods_and_checks": ["Each cluster is a free molecule, whose name gives the bond that breaks after a dash, or as atoms 1 and 2 of its SMILES, and one step's rate isn't a film's etch rate. The functionals' values are def2-TZVPD single points by PySCF 2.15.1, in SMD water unless another continuum is named, on B3LYP-D4's structures, which a learned potential proposed, and with B3LYP-D4's vibrations. Any CCSD(T) is Psi4 1.11's DLPNO, with MP2's correction to the basis limit and ωB97M-V's solvation. The separate reactants are the cluster alone, and the etchant with its waters, each at 1 mol/L but for water, which is pure. Every method's barrier is along the path whose top is the lowest found by ωB97M-V, though it may start from a minimum beside that path, and every method's highest free energy is on that same path, which needn't be the lowest by the other methods. These calculations missed their check against measurements. ωB97M-V's barriers are 13 kJ/mol (17%) off on average for molecules in water, and order 49 of 53 clearly different pairs rightly, but its differences are about as far off as the measured ones are large. Against films' etch rates it's 27 kJ/mol (30%) off for Si, Ge and their compounds, and 44 (54%) too low for metals' oxides. It orders only 24 of 35 clear pairs of films rightly, and wrongly makes nitride faster than silica in dilute HF, and Ge slower than Si in H₂O₂.", "The products' complex is the lowest oxidised form that was found, which may lie further steps beyond the last saddle.", "The search sought only the transfer of the oxidant's O, and not of its Cl, which may be much faster."], "members": [{"member": "SiH₃–H", "ωB97M-V": 93.8, "PBE0-D3(BJ)": 75.2, "LC-ωPBE-D3(BJ)": 119.0, "CCSD(T)": 89.4, "ωB97M-V in C-PCM": 90.4}, {"member": "SiH(SiH₃)₂–H", "ωB97M-V": 99.3, "PBE0-D3(BJ)": 79.1, "r²SCAN-D4": 51.4, "LC-ωPBE-D3(BJ)": 126.2, "CCSD(T)": 92.9, "ωB97M-V in C-PCM": 93.4}, {"member": "Si(SiH₃)₃–H", "ωB97M-V": 98.1, "PBE0-D3(BJ)": 78.4, "LC-ωPBE-D3(BJ)": 124.6, "CCSD(T)": 92.5, "ωB97M-V in C-PCM": 96.7}]}]}